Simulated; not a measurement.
{"material": "amorphous Si₆₂Al₃₈ oxide", "family": "silicate, aluminate and oxynitride glasses", "design": {"Al": 38, "Mg": 0, "Sr": 0, "La": 0, "Y": 0, "Sc": 0, "Ta": 0, "Ti": 0, "nitrogen": 0}, "nominal_atomic_percent": {"Si": 22.06, "Al": 13.52, "O": 64.41}, "method": "One small cell of this glass, which a learned potential quenched from the melt. r²SCAN in the DFT code relaxed the atoms without spin, in a cell whose volume the potential had set, and HSE06 was run on the result. A gap lies between a cell's highest filled and lowest empty levels at Γ, so tail and defect states count. The formation energy is from the elements' crystals and O₂ and N₂ molecules, with no correction. The quench is many orders of magnitude faster than any real melt's, and the glass has no hydrogen or pores, so a deposited film may be denser or lighter. This composition may crystallise or unmix when it is really melted.", "check_against_measurements": "None of these values has been checked against measurements.", "atoms_in_the_cell": {"Al": 10, "O": 51, "Si": 18}, "shows_crystalline_order": false, "formation_energy_ev_per_atom": -2.945, "r2scan_gap_ev": 4.734, "hse06_gap_ev": 5.846, "relaxation": {"converged": true, "steps": 6, "energy_change_ev": -0.083, "largest_force_left_ev_per_angstrom": 0.019}, "structure_from_the_learned_potential": {"cubic_cell_side_angstrom": 10.377, "positions_angstrom": {"Al": [[10.243, 9.702, 4.325], [1.871, 8.305, 8.782], [3.048, 5.619, 10.286], [9.604, 7.632, 6.817], [4.056, 5.953, 7.696], [3.747, 7.066, 2.868], [0.371, 10.3, 7.588], [10.013, 2.654, 9.149], [2.117, 2.665, 0.939], [7.451, 5.9, 0.567]], "O": [[9.263, 1.635, 10.3], [5.433, 6.925, 7.415], [5.205, 2.931, 2.555], [7.482, 4.642, 6.517], [10.022, 0.307, 5.841], [4.798, 8.354, 3.26], [5.712, 9.641, 1.166], [10.169, 2.909, 4.92], [2.081, 4.066, 4.501], [1.559, 8.453, 0.095], [0.557, 8.443, 7.61], [1.447, 10.282, 3.963], [6.354, 8.314, 9.381], [3.249, 6.877, 1.179], [1.836, 2.054, 2.505], [8.81, 9.487, 0.599], [1.225, 5.791, 0.6], [3.651, 2.069, 8.21], [8.956, 3.842, 8.569], [4.044, 5.656, 3.795], [0.226, 1.935, 7.553], [3.356, 4.065, 0.968], [0.761, 3.473, 10.353], [1.854, 7.345, 3.062], [5.971, 3.022, 7.721], [7.495, 6.046, 8.897], [0.019, 5.607, 4.295], [9.656, 5.971, 7.229], [8.938, 5.001, 0.654], [2.183, 6.555, 5.428], [4.124, 4.671, 8.978], [9.003, 9.309, 3.183], [3.822, 4.857, 6.392], [5.959, 5.034, 0.981], [10.239, 7.541, 1.766], [7.697, 7.323, 1.545], [4.432, 10.13, 9.279], [9.305, 10.2, 8.503], [2.45, 1.331, 10.322], [6.996, 0.441, 9.593], [0.27, 4.021, 2.427], [5.262, 2.74, 10.254], [7.913, 7.988, 7.125], [8.127, 2.106, 6.359], [2.842, 6.772, 8.763], [3.629, 1.61, 4.35], [5.806, 0.53, 3.497], [3.497, 10.375, 2.322], [5.977, 2.761, 5.065], [2.103, 10.139, 8.243], [10.363, 8.044, 5.112]], "Si": [[5.156, 1.985, 3.895], [8.861, 8.426, 1.813], [0.541, 4.065, 4.037], [6.856, 3.133, 6.38], [0.964, 6.91, 4.433], [2.541, 0.877, 3.32], [3.173, 0.747, 9.045], [0.054, 4.64, 0.961], [6.782, 7.414, 8.106], [5.861, 9.751, 9.957], [8.444, 5.102, 7.785], [4.994, 9.793, 2.593], [1.427, 7.376, 1.289], [8.607, 0.245, 9.871], [9.705, 1.924, 6.133], [5.03, 3.729, 1.169], [3.116, 5.217, 5.02], [4.758, 3.133, 8.75]]}}, "structure_relaxed_by_dft": {"cubic_cell_side_angstrom": 10.377, "positions_angstrom": {"Al": [[10.235, 9.713, 4.298], [1.86, 8.294, 8.798], [3.053, 5.616, 10.288], [9.591, 7.636, 6.816], [4.051, 5.937, 7.679], [3.789, 7.064, 2.841], [0.373, 10.3, 7.589], [9.984, 2.659, 9.167], [2.098, 2.665, 0.942], [7.439, 5.908, 0.59]], "O": [[9.269, 1.604, 10.294], [5.424, 6.918, 7.416], [5.177, 2.926, 2.562], [7.497, 4.656, 6.499], [10.034, 0.331, 5.826], [4.802, 8.362, 3.281], [5.769, 9.635, 1.199], [10.169, 2.948, 4.953], [2.08, 4.089, 4.489], [1.529, 8.441, 0.106], [0.564, 8.448, 7.595], [1.454, 10.268, 3.944], [6.337, 8.298, 9.394], [3.267, 6.887, 1.157], [1.837, 2.045, 2.499], [8.824, 9.441, 0.561], [1.222, 5.791, 0.612], [3.696, 2.032, 8.215], [8.932, 3.834, 8.548], [4.056, 5.639, 3.753], [0.207, 1.922, 7.575], [3.352, 4.059, 0.961], [0.733, 3.479, 10.373], [1.863, 7.354, 3.037], [5.994, 3.049, 7.727], [7.495, 6.052, 8.896], [0.017, 5.631, 4.322], [9.676, 5.974, 7.244], [8.928, 5.009, 0.667], [2.209, 6.574, 5.4], [4.133, 4.66, 8.967], [8.996, 9.32, 3.157], [3.834, 4.856, 6.358], [5.939, 5.043, 0.988], [10.22, 7.51, 1.773], [7.673, 7.333, 1.551], [4.419, 10.111, 9.358], [9.294, 10.171, 8.471], [2.405, 1.343, 10.297], [7.002, 0.424, 9.584], [0.261, 4.037, 2.451], [5.268, 2.735, 10.266], [7.905, 7.984, 7.133], [8.123, 2.112, 6.363], [2.828, 6.757, 8.745], [3.627, 1.61, 4.351], [5.818, 0.535, 3.512], [3.528, 0.025, 2.311], [5.973, 2.777, 5.066], [2.116, 10.129, 8.254], [10.368, 8.059, 5.1]], "Si": [[5.157, 1.977, 3.904], [8.856, 8.418, 1.801], [0.535, 4.097, 4.054], [6.86, 3.154, 6.369], [0.971, 6.93, 4.426], [2.556, 0.873, 3.31], [3.183, 0.736, 9.065], [0.04, 4.654, 0.977], [6.766, 7.415, 8.111], [5.871, 9.736, 9.986], [8.441, 5.112, 7.776], [5.013, 9.797, 2.607], [1.411, 7.372, 1.306], [8.607, 0.217, 9.846], [9.704, 1.938, 6.145], [5.026, 3.723, 1.177], [3.13, 5.23, 4.991], [4.779, 3.114, 8.758]]}}, "run_times": ["a learned potential's quench at 7 K/ps in LAMMPS, 4 melts to a run, 4 runs (399 atoms): 2,968 to 4,269 s each on 4 vCPUs (AMD EPYC, Intel Xeon).", "a learned potential's quench of 6 small cells in LAMMPS (79 atoms): 224 s on 4 vCPUs (AMD EPYC).", "r²SCAN relaxation, 6 runs (76 to 84 atoms): 34 to 65 s each on 16 vCPUs (AMD EPYC, Intel Xeon).", "r²SCAN single point, 6 runs (76 to 84 atoms): 4 to 8 s each on 16 vCPUs (AMD EPYC).", "HSE06 single point, 6 runs (76 to 84 atoms): 15 to 19 s each on 16 vCPUs (AMD EPYC)."]}